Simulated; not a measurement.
{"series": "Wet etching by HF₂⁻, with 6 further water molecules: Ge(GeH₃)–GeH₃, with H or OH on the centre", "what_changes": "the number of OH groups on the centre", "about": "These values are gathered from the members' own records, and the series may have further members that aren't given here. A pair of members is compared in the methods that have both. The methods disagree on it if two put it in opposite orders, each by more than any stated margin, and it's otherwise too close to tell if one is within that margin. Signs are counted likewise. A percentage is null where the mean size is within the margin. Agreement between methods doesn't show that they're right.", "quantities": [{"quantity": "the free-energy barrier at 25 °C, in kJ/mol, as the largest rise from the separate reactants, their complex or an intermediate", "methods_and_checks": ["Each cluster is a free molecule, whose name gives the bond that breaks after a dash, or as atoms 1 and 2 of its SMILES, and one step's rate isn't a film's etch rate. The functionals' values are def2-TZVPD single points by PySCF 2.15.1, in SMD water unless another continuum is named, on B3LYP-D4's structures, which a learned potential proposed, and with B3LYP-D4's vibrations. Any CCSD(T) is Psi4 1.11's DLPNO, with MP2's correction to the basis limit and ωB97M-V's solvation. The separate reactants are the cluster alone, and the etchant with its waters, each at 1 mol/L but for water, which is pure. Every method's barrier is along the path whose top is the lowest found by ωB97M-V, though it may start from a minimum beside that path, and every method's highest free energy is on that same path, which needn't be the lowest by the other methods. These calculations missed their check against measurements. ωB97M-V's barriers are 13 kJ/mol (17%) off on average for molecules in water, and order 49 of 53 clearly different pairs rightly, but its differences are about as far off as the measured ones are large. Against films' etch rates it's 27 kJ/mol (30%) off for Si, Ge and their compounds, and 44 (54%) too low for metals' oxides. It orders only 24 of 35 clear pairs of films rightly, and wrongly makes nitride faster than silica in dilute HF, and Ge slower than Si in H₂O₂."], "members": [{"member": "GeH₂(GeH₃)–GeH₃", "note": "Direct. Its record lists a doubt.", "ωB97M-V": 153.0, "PBE0-D3(BJ)": 155.9, "r²SCAN-D4": 153.9, "LC-ωPBE-D3(BJ)": 166.5, "ωB97M-V in C-PCM": 168.2}, {"member": "Ge(GeH₃)(OH)₂–GeH₃", "note": "Associative.", "ωB97M-V": 123.1, "PBE0-D3(BJ)": 117.2, "r²SCAN-D4": 114.9, "LC-ωPBE-D3(BJ)": 137.5, "ωB97M-V in C-PCM": 121.1}], "agreement": {"margin": 4.0, "all methods": {"on_each_member's_sign": {"agree": 2, "disagree": 0}, "on_each_pair's_order": {"agree": 1, "disagree": 0}}, "PBE0-D3(BJ) against ωB97M-V": {"on_each_member's_sign": {"agree": 2, "disagree": 0}, "on_each_pair's_order": {"agree": 1, "disagree": 0}, "mean_difference": -1.5, "mean_absolute_difference_as_percent_of_the_mean_size": 3.2, "mean_absolute_difference_in_changes_between_members_as_percent_of_their_mean_size": 29.4}, "r²SCAN-D4 against ωB97M-V": {"on_each_member's_sign": {"agree": 2, "disagree": 0}, "on_each_pair's_order": {"agree": 1, "disagree": 0}, "mean_difference": -3.65, "mean_absolute_difference_as_percent_of_the_mean_size": 3.3, "mean_absolute_difference_in_changes_between_members_as_percent_of_their_mean_size": 30.4}, "LC-ωPBE-D3(BJ) against ωB97M-V": {"on_each_member's_sign": {"agree": 2, "disagree": 0}, "on_each_pair's_order": {"agree": 1, "disagree": 0}, "mean_difference": 14.0, "mean_absolute_difference_as_percent_of_the_mean_size": 10.1, "mean_absolute_difference_in_changes_between_members_as_percent_of_their_mean_size": 3.0}, "ωB97M-V in C-PCM against ωB97M-V": {"on_each_member's_sign": {"agree": 2, "disagree": 0}, "on_each_pair's_order": {"agree": 1, "disagree": 0}, "mean_difference": 6.6, "mean_absolute_difference_as_percent_of_the_mean_size": 6.2, "mean_absolute_difference_in_changes_between_members_as_percent_of_their_mean_size": 57.5}}}, {"quantity": "the path's highest free energy above the separate reactants at 25 °C, in kJ/mol", "methods_and_checks": ["Each cluster is a free molecule, whose name gives the bond that breaks after a dash, or as atoms 1 and 2 of its SMILES, and one step's rate isn't a film's etch rate. The functionals' values are def2-TZVPD single points by PySCF 2.15.1, in SMD water unless another continuum is named, on B3LYP-D4's structures, which a learned potential proposed, and with B3LYP-D4's vibrations. Any CCSD(T) is Psi4 1.11's DLPNO, with MP2's correction to the basis limit and ωB97M-V's solvation. The separate reactants are the cluster alone, and the etchant with its waters, each at 1 mol/L but for water, which is pure. Every method's barrier is along the path whose top is the lowest found by ωB97M-V, though it may start from a minimum beside that path, and every method's highest free energy is on that same path, which needn't be the lowest by the other methods. These calculations missed their check against measurements. ωB97M-V's barriers are 13 kJ/mol (17%) off on average for molecules in water, and order 49 of 53 clearly different pairs rightly, but its differences are about as far off as the measured ones are large. Against films' etch rates it's 27 kJ/mol (30%) off for Si, Ge and their compounds, and 44 (54%) too low for metals' oxides. It orders only 24 of 35 clear pairs of films rightly, and wrongly makes nitride faster than silica in dilute HF, and Ge slower than Si in H₂O₂."], "members": [{"member": "GeH₂(GeH₃)–GeH₃", "ωB97M-V": 153.0, "PBE0-D3(BJ)": 155.9, "r²SCAN-D4": 153.9, "LC-ωPBE-D3(BJ)": 166.5, "ωB97M-V in C-PCM": 168.2}, {"member": "Ge(GeH₃)(OH)₂–GeH₃", "ωB97M-V": 123.1, "PBE0-D3(BJ)": 117.2, "r²SCAN-D4": 114.9, "LC-ωPBE-D3(BJ)": 137.5, "ωB97M-V in C-PCM": 121.1}], "agreement": {"margin": 4.0, "all methods": {"on_each_member's_sign": {"agree": 2, "disagree": 0}, "on_each_pair's_order": {"agree": 1, "disagree": 0}}, "PBE0-D3(BJ) against ωB97M-V": {"on_each_member's_sign": {"agree": 2, "disagree": 0}, "on_each_pair's_order": {"agree": 1, "disagree": 0}, "mean_difference": -1.5, "mean_absolute_difference_as_percent_of_the_mean_size": 3.2, "mean_absolute_difference_in_changes_between_members_as_percent_of_their_mean_size": 29.4}, "r²SCAN-D4 against ωB97M-V": {"on_each_member's_sign": {"agree": 2, "disagree": 0}, "on_each_pair's_order": {"agree": 1, "disagree": 0}, "mean_difference": -3.65, "mean_absolute_difference_as_percent_of_the_mean_size": 3.3, "mean_absolute_difference_in_changes_between_members_as_percent_of_their_mean_size": 30.4}, "LC-ωPBE-D3(BJ) against ωB97M-V": {"on_each_member's_sign": {"agree": 2, "disagree": 0}, "on_each_pair's_order": {"agree": 1, "disagree": 0}, "mean_difference": 14.0, "mean_absolute_difference_as_percent_of_the_mean_size": 10.1, "mean_absolute_difference_in_changes_between_members_as_percent_of_their_mean_size": 3.0}, "ωB97M-V in C-PCM against ωB97M-V": {"on_each_member's_sign": {"agree": 2, "disagree": 0}, "on_each_pair's_order": {"agree": 1, "disagree": 0}, "mean_difference": 6.6, "mean_absolute_difference_as_percent_of_the_mean_size": 6.2, "mean_absolute_difference_in_changes_between_members_as_percent_of_their_mean_size": 57.5}}}]}